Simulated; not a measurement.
{"step": "AlH2(N(CH3)2)* → AlH2* + N(CH3)2*", "face": "NiAl(100)", "method": "r²SCAN+rVV10 single points in two plane-wave PAW programs, our DFT code and VASP 6.6.1 (at 600 eV, mostly on its GW or hard potentials, with real-space projectors and from a rough start in RPBE), on a saddle and the minima on its two sides, as rev-vdW-DF2 made them from a learned potential's path. They share the slab of 84 atoms, the k-mesh and the smearing. Both values are without spin, so that they can be compared. rev-vdW-DF2 found no moment at the saddle, though r²SCAN may have a lower, magnetic state. The minima needn't be the lowest states of the reactants and products, and a star marks what is adsorbed. This tests the programs, and says nothing of the functional's own error.", "bonded": {"before": "Al to 4 Al and 1 Ni; N to 1 Al; H to 1 Al (×2)", "top": "Al to 4 Al; N to 1 Al; H to 1 Al (×2)", "after": "Al to 4 Al; N to 2 Al; H to 1 Al (×2)"}, "top_above_the_minimum_before_it_eV": {"our DFT code": 0.904, "VASP": 0.913, "difference": "0.009 eV, 1.0% of their mean size"}, "top_above_the_minimum_after_it_eV": {"our DFT code": 0.451, "VASP": 0.458, "difference": "0.007 eV, 1.5% of their mean size"}, "run_times": ["r²SCAN+rVV10 single point on a slab in our DFT code, with a search for lower electronic states, 3 runs (96 atoms): 170 to 249 s each on 16 vCPUs (AMD EPYC, Intel Xeon)."]}